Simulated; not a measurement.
{"formula": "AgInSnTe4", "space_group": "I-4", "property": "infrared spectrum", "method": {"name": "r²SCAN+rVV10, from the harmonic vibrations at Γ and the Born charges, with the response to a field in r²SCAN", "program": "dft", "known_error": "In our tests of r²SCAN on 200 measured infrared and Raman lines of 41 crystals, half of the frequencies were within 1.6% and nine in ten within 7%, soft ones worst, but no intensity was compared with a measurement."}, "notes": ["By symmetry, the optical modes are 3A, seen in Raman spectra alone; and 5B + 5E, seen in both Raman and infrared spectra.", "Only a few kinds of bond are examined in naming a mode's motion, so it may also stretch others.", "The lines are at their harmonic, transverse frequencies. Stability away from Γ wasn't calculated. Intensities are areas, averaged over directions and for a mole of the formula as it's written. A relative one has the largest as 100, and is null where symmetry forbids the line. Brackets give the direction of the field that is absorbed. Only the main shares of the kinetic energy are given.", "The values leave out spin–orbit coupling.", "The remaining notes are on the crystal's structure and ground state.", "r²SCAN+rVV10 puts Cu's and Ag's filled d levels too high, so such a compound's gap is typically 0.6 to 1.1 eV too narrow, and can close.", "With spin–orbit coupling a gap in r²SCAN+rVV10 is usually too narrow, so it needn't be nearer the real one than the gap without."], "values": {"infrared_active_lines": 10, "strongest_line_cm-1": 167, "its_intensity_km_per_mol": 246, "total_intensity_km_per_mol": 735, "highest_polar_longitudinal_frequency_cm-1": 195, "lines": [{"frequency_cm-1": 40, "symmetry": "E (⊥ c)", "relative_intensity": 2, "raman_active": true, "kinetic_energy": "Te 52%, Ag 33%"}, {"frequency_cm-1": 55, "symmetry": "B (∥ c)", "relative_intensity": 5, "raman_active": true, "kinetic_energy": "Ag 41%, Te 37%, Sn 16%"}, {"frequency_cm-1": 60, "symmetry": "E (⊥ c)", "relative_intensity": 1, "raman_active": true, "kinetic_energy": "Te 54%, Sn 27%"}, {"frequency_cm-1": 78, "symmetry": "B (∥ c)", "relative_intensity": 3, "raman_active": true, "kinetic_energy": "Te 56%, In 35%"}, {"frequency_cm-1": 95, "symmetry": "A", "relative_intensity": null, "raman_active": true, "kinetic_energy": "Te 100%"}, {"frequency_cm-1": 114, "symmetry": "E (⊥ c)", "relative_intensity": 29, "raman_active": true, "kinetic_energy": "Te 49%, Ag 48%", "motion": "stretches Ag–Te"}, {"frequency_cm-1": 122, "symmetry": "A", "relative_intensity": null, "raman_active": true, "kinetic_energy": "Te 100%"}, {"frequency_cm-1": 124, "symmetry": "B (∥ c)", "relative_intensity": 23, "raman_active": true, "kinetic_energy": "Te 50%, Ag 44%", "motion": "stretches Ag–Te"}, {"frequency_cm-1": 135, "symmetry": "A", "relative_intensity": null, "raman_active": true, "kinetic_energy": "Te 100%"}, {"frequency_cm-1": 147, "symmetry": "B (∥ c)", "relative_intensity": 50, "raman_active": true, "kinetic_energy": "Te 58%, In 42%"}, {"frequency_cm-1": 167, "symmetry": "E (⊥ c)", "relative_intensity": 100, "raman_active": true, "kinetic_energy": "In 52%, Te 45%"}, {"frequency_cm-1": 180, "symmetry": "E (⊥ c)", "relative_intensity": 56, "raman_active": true, "kinetic_energy": "Sn 54%, Te 40%", "motion": "stretches Sn–Te"}, {"frequency_cm-1": 191, "symmetry": "B (∥ c)", "relative_intensity": 29, "raman_active": true, "kinetic_energy": "Sn 59%, Te 40%", "motion": "stretches Sn–Te"}]}, "structure": {"cell": {"a": 6.244, "c": 12.245}, "sites": [["Ag", "2a", 0, 0, 0], ["In", "2c", 0, 0.5, 0.25], ["Sn", "2b", 0, 0, 0.5], ["Te", "8g", 0.2207, 0.2768, 0.6371]], "relaxed_in": "r²SCAN+rVV10", "starting_structure": "a guess, made by putting other elements into another crystal's structure, and relaxing or resizing it with learned potentials"}, "ground_state": {"method": "r²SCAN+rVV10", "program": "dft", "energy_above_hull_meV_per_atom": 5, "magnetic_order": "none"}, "notes_on_the_results": {"notes": ["The Born charges, as means over directions and each element's atoms, are 1.06 for Ag, 2.83 for In, 2.78 for Sn and −1.67 for Te. A line's dipole needn't follow from the mean Born charges, since their principal values run from −2.44 to −0.80 for Te."]}, "run_times": {"this_property": ["r²SCAN+rVV10 finite-difference Γ-point phonons with their ground state (7 atoms, 5×5×5 k-mesh): 62 s on 16 vCPUs (AMD EPYC).", "r²SCAN DFPT permittivity and Born charges with their ground state (7 atoms, 5×5×5 k-mesh, 7×7×7 k-mesh for the density and further k-points of its own for the field's response): 99 s on 16 vCPUs (AMD EPYC).", "Together these used 43 vCPU-minutes."]}}